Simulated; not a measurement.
{"series": "Defects between the sites in wurtzite AlN, at the charge -1", "what_changes": "the guest", "about": "These values are gathered from the members' own records, and the series may have further members that aren't given here. A pair of members is compared in the methods that have both. The methods disagree on it if two put it in opposite orders, each by more than any stated margin, and it's otherwise too close to tell if one is within that margin. Signs are counted likewise. A percentage is null where the mean size is within the margin. Agreement between methods doesn't show that they're right.", "quantities": [{"quantity": "the relaxation volume with the Fermi level tied to the valence band's edge, in Å³", "methods_and_checks": ["Plane-wave PAW DFT, from supercells' stresses, with each method on its own lattice. Against measurements, and as a share of their mean size, HSE06 missed the volumes of 12 dopants in Si, Ge, GaAs and diamond by 20% on average, the pressure shifts of 16 levels in Si, Ge, GaAs and InP by 19%, and the traceless dipoles of 6 defects in Si and diamond by 26%, with every clear sign right. Most of those levels' shifts are largely the band's own. No other host was checked, and so no oxide or nitride."], "members": [{"member": "an interstitial H", "HSE06": 4.0, "DD-r²SCAN": 4.0, "r²SCAN": 3.9}, {"member": "an interstitial N", "HSE06": 10.1, "DD-r²SCAN": 10.0, "r²SCAN": 10.2}], "agreement": {"margin": 0.7, "all methods": {"on_each_member's_sign": {"agree": 2, "disagree": 0}, "on_each_pair's_order": {"agree": 1, "disagree": 0}}, "DD-r²SCAN against HSE06": {"on_each_member's_sign": {"agree": 2, "disagree": 0}, "on_each_pair's_order": {"agree": 1, "disagree": 0}, "mean_difference": -0.05, "mean_absolute_difference_as_percent_of_the_mean_size": 0.7, "mean_absolute_difference_in_changes_between_members_as_percent_of_their_mean_size": 1.6}, "r²SCAN against HSE06": {"on_each_member's_sign": {"agree": 2, "disagree": 0}, "on_each_pair's_order": {"agree": 1, "disagree": 0}, "mean_difference": 0.0, "mean_absolute_difference_as_percent_of_the_mean_size": 1.4, "mean_absolute_difference_in_changes_between_members_as_percent_of_their_mean_size": 3.3}}}]}